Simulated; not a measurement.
{"material": "Pm-3m Ti₃AlC(100) on Pnma BaCu₂Se₂(100)", "family": "metals on semiconductors and insulators", "design": {"substrate": "BaCu2Se2", "film": "Ti3AlC", "fit": 1}, "method": "One abrupt interface between two stoichiometric slabs in vacuum, at 0 K, with the film strained to the substrate. Indices are on the axes of each space group's standard setting. Each crystal was relaxed beforehand in r²SCAN+rVV10 in VASP. The learned potential PET-MAD ranked its faces and endings, and with D3 chose the arrangement, and but for magnetic metals and some other magnets set the film's thinning and inner displacements and each slab's far face, which DFT holds as they are. r²SCAN+rVV10 in our DFT code (PAW, 480 eV, dipole correction) relaxed up to 6 Å on each side of the interface, and the same atoms of each slab alone, for up to three pairs of endings. The values are those of the pair with the highest work of separation less the cost of its two cuts, which is the potential's less what the bare slabs gain in DFT. Band edges are those of the unstrained bulk crystals in HSE06, plus any spin–orbit shift from r²SCAN in VASP, lined up by the atoms' potentials in each slab's middle, and followed to the interface along any field there.", "check_against_measurements": {"summary": "The barriers were compared with published measurements on 249 pairs, whatever face was measured and with a pair's two barriers related by its measured gap, and were 0.45 eV off for electrons and 0.53 for holes (root mean square), with the largest misses on wide gaps. Their differences between two substrates under one metal beat predicting none, though for electrons only narrowly without the gaps of over 5 eV, but those between two metals on one substrate didn't: they were 0.44 eV off against 0.38, though 70% of those measured at 0.2 eV or more had the right sign. The works were compared with those of 62 pairs, mostly from liquid drops on ceramics or glass and then raised by 28% (the median by which the solid metals' calculated surface energies exceed their liquids' measured surface tensions), and were 0.76 J/m² too high on average, most of all on nitrides, SiC and diamond, and their differences were worse than predicting none (1.04 against 0.54 J/m²). The dipole is unchecked. Where two metals' barriers were calculated to differ by 0.65 eV or more, the measured difference was typically a third of that, so a ranking of metals is the calculation's, and may not hold in real contacts. The 25 electron barriers that were calculated at 0.6 eV or less, with 1.5 eV or more for holes, were 0.5 eV too low on average. About a fifth of the library was added after this comparison: most of its magnets, ordered alloys and semimetals, every crystal of over 24 atoms, and those with Pr, Nd or a noble gas. Eleven electron barriers with those metals, seven of them Cr's, were then 0.77 eV off, or 0.43 without Cr on BN, which was 2.2 eV too low. Three more were stopped unfinished.", "properties": {"electron barrier": {"bar": "missed, with an error in a change of substrate of 0.63 eV, against a bar of 0.40 and 1.31 for predicting no change", "least_change_taken_as_resolved": "0.65 eV"}, "hole barrier": {"bar": "missed, with an error in a change of substrate of 0.80 eV, against a bar of 0.40 and 1.71 for predicting no change", "least_change_taken_as_resolved": "0.8 eV"}}, "failed": {"a barrier's change between two metals on one substrate": "an error of 0.44 eV, against a bar of 0.40 and 0.38 for predicting no change", "work of separation": "an error in a change of 1.04 J/m², against a bar of 0.45 and 0.54 for predicting no change"}}, "known_limit": "Against measurements of liquid metals on crystals with a gap, this method's works of separation did worse than predicting no change. They are those of ideal, clean faces, and can be many times the measured ones, above all on diamond, SiC and nitrides.", "warnings": ["Nothing tests how far the two crystals would react in time, or whether this interface could be grown. Other faces, endings or oxygen contents can give very different values."], "caution": "Some of these results are doubtful; see the notes after them.", "substrate": {"formula": "BaCu2Se2", "space_group": "Pnma", "lattice_lengths_A": [9.511, 4.175, 10.752], "face": "(100)", "cells_in_the_ending": 1, "outer_planes_before_relaxing": "Cu₂, Se at 0.5 Å, Se at 0.9 Å, Cu₂ at 1.4 Å", "on_the_relaxed_bare_face": "each element's outermost atom lies at a depth of 0.0 Å for Cu, 0.1 Å for Se and 2.7 Å for Ba", "hse06_gap_eV": 1.69, "r2scan_rvv10_gap_without_spin_orbit_coupling_eV": 1.0, "spin_orbit_coupling_included": true, "bare_ionisation_energy_eV": 5.47, "bare_electron_affinity_eV": 3.78}, "film": {"formula": "Ti3AlC", "space_group": "Pm-3m", "lattice_lengths_A": [4.163, 4.163, 4.163], "face": "(100)", "cells_in_the_ending": 1, "outer_planes_before_relaxing": "TiAl, Ti₂C at 2.1 Å", "on_the_relaxed_bare_face": "each element's outermost atom lies at a depth of 0.0 Å for Ti, 0.1 Å for Al and 2.0 Å for C", "note": "The lattice lengths are the unstrained crystal's, and the bare levels the strained film's.", "bare_work_function_eV": 3.63}, "fit": "5 cells of Ti₃AlC(100) on 2 of BaCu₂Se₂(100), with [010] along [010], in 89.8 Å² and 175 atoms; the film is strained by +3.3% and +0.3% in the plane and −0.9% along its normal", "values": {"electron_barrier_eV": 0.62, "hole_barrier_eV": 1.07, "work_of_separation_J_per_m2": 2.51, "shortest_distance_across_A": 2.43, "interface_dipole_eV": -0.77}, "standard_errors": {}, "definitions": {"electron_barrier_eV": "The substrate's conduction edge less the Fermi level.", "hole_barrier_eV": "The Fermi level less the substrate's valence edge.", "work_of_separation_J_per_m2": "The energy to part the interface into two relaxed slabs, with the film still strained.", "shortest_distance_across_A": "The shortest distance between an atom of the substrate and one of the film.", "interface_dipole_eV": "How far joining raises the film's levels against the substrate's, from where a common vacuum level puts them."}, "search": ["the learned potential PET-MAD, with D3's dispersion, relaxed 48 placings of 6 pairs of endings, and has a work of separation of 2.62 J/m² for this one", "BaCu₂Se₂ ends, before relaxing and in one cell of its face, in Cu₂, Se at 0.5 Å, Se at 0.9 Å, Cu₂ at 1.4 Å", "Ti₃AlC ends, before relaxing and in one cell of its face, in TiAl, Ti₂C at 2.1 Å"], "other_endings": ["in the same DFT with Ti₃AlC ending in Ti₂C, TiAl at 2.1 Å, which ranks 0.25 J/m² behind: electron barrier 0.88 eV, hole barrier 0.81 eV, dipole −0.26 eV and work of separation 2.26 J/m², with a bare work function of 4.40 eV for Ti₃AlC and C–Cu nearest across (its joined cell's furthest atom, of Cu, moved 1.95 Å; less sure, for a rearranged joined cell and the start of a reaction or of mixing)", "in the same DFT with BaCu₂Se₂ ending in Ba, Se at 0.8 Å, Cu₂ at 1.7 Å, Se at 2.1 Å (the cut goes through a plane of Ba₂, and leaves it partly filled, with Ba) and Ti₃AlC ending in Ti₂C, TiAl at 2.1 Å, which ranks 1.10 J/m² behind: electron barrier 0.25 eV, hole barrier 1.44 eV, dipole +2.74 eV and work of separation 1.45 J/m², with a bare ionisation energy of 3.09 eV for BaCu₂Se₂, a bare work function of 4.40 eV for Ti₃AlC and C–Cu nearest across (its joined cell's furthest atom, of Cu, moved 3.63 Å; less sure, for a rearranged joined cell and the start of a reaction or of mixing)"], "bonding": "shortest distance across 2.43 Å (Ti–Cu, the film's atom first); contacts within 1.17 times their covalent radii and 0.7 Å of both atoms' shortest: Ti–Cu 16.7 per nm² at 2.43–3.17 Å, Al–Cu 15.6 per nm² at 2.47–2.74 Å, Al–Se 2.2 per nm² at 2.56–2.76 Å, Ti–Se 6.7 per nm² at 2.63–3.25 Å", "structure": {"cell_A": [[4.175, 0.0, 0.0], [0.0, 21.503, 0.0], [0.0, 0.0, 48.0]], "symbols": "Se Ba Ba Se Cu Cu Se Se Cu Cu Se Ba Ba Se Cu Cu Se Se Cu Cu Se Ba Ba Se Cu Cu Se Se Cu Cu Se Ba Ba Se Cu Cu Se Se Cu Cu Se Ba Ba Se Cu Cu Se Se Cu Cu Se Ba Ba Se Cu Cu Se Se Cu Cu Se Ba Ba Se Cu Cu Se Se Cu Cu Se Ba Ba Se Cu Cu Se Se Cu Cu Se Ba Ba Se Cu Cu Se Se Cu Cu Se Ba Ba Se Cu Cu Se Se Cu Cu Ti Ti C Ti Al Ti Ti C Ti Al Ti Ti C Ti Al Ti Ti C Ti Al Ti Ti C Ti Al Ti Ti C Ti Al Ti Ti C Ti Al Ti Ti C Ti Al Ti Ti C Ti Al Ti Ti C Ti Al Ti Ti C Ti Al Ti Ti C Ti Al Ti Ti C Ti Al Ti Ti C Ti Al Ti Ti C Ti Al", "substrate_atoms": 100, "positions_from_the_learned_potential_A": [[3.13, 4.97, 6.66], [1.04, 7.09, 7.49], [3.13, 2.05, 7.77], [1.04, 10.36, 8.23], [3.12, 4.95, 9.09], [3.13, 9.57, 9.29], [1.04, 3.57, 9.79], [3.13, 7.22, 10.11], [1.04, 1.12, 10.38], [1.04, 5.89, 10.69], [3.13, 0.39, 11.39], [1.04, 8.85, 12.2], [3.13, 3.47, 12.36], [1.04, 5.8, 13.15], [3.13, 0.47, 13.92], [3.13, 6.57, 14.14], [1.04, 1.82, 14.46], [3.13, 8.93, 14.87], [1.04, 4.18, 15.18], [1.04, 10.29, 15.4], [3.13, 4.96, 16.18], [1.04, 7.28, 16.96], [3.13, 1.91, 17.12], [1.04, 10.33, 17.9], [3.13, 4.91, 18.68], [3.13, 9.55, 18.89], [1.04, 3.55, 19.21], [3.13, 7.2, 19.62], [1.04, 1.2, 19.94], [1.04, 5.84, 20.16], [3.13, 0.42, 20.93], [1.04, 8.85, 21.71], [3.13, 3.47, 21.88], [1.04, 5.8, 22.66], [3.13, 0.47, 23.43], [3.13, 6.57, 23.65], [1.04, 1.82, 23.97], [3.13, 8.93, 24.38], [1.03, 4.15, 24.59], [1.04, 10.21, 24.81], [3.12, 4.95, 25.49], [1.03, 7.13, 26.36], [3.12, 2.19, 26.78], [1.02, 10.16, 27.35], [3.12, 4.35, 29.69], [3.1, 10.01, 28.8], [1.03, 4.37, 28.42], [3.11, 7.64, 28.89], [3.12, 0.19, 29.49], [1.01, 6.47, 29.8], [3.13, 15.72, 6.66], [1.04, 17.84, 7.49], [3.13, 12.8, 7.77], [1.04, 21.11, 8.23], [3.12, 15.71, 9.09], [3.13, 20.32, 9.29], [1.04, 14.32, 9.79], [3.13, 17.97, 10.11], [1.04, 11.87, 10.38], [1.04, 16.64, 10.69], [3.13, 11.15, 11.39], [1.04, 19.6, 12.2], [3.13, 14.22, 12.36], [1.04, 16.55, 13.15], [3.13, 11.22, 13.92], [3.13, 17.32, 14.14], [1.04, 12.57, 14.46], [3.13, 19.68, 14.87], [1.04, 14.93, 15.18], [1.04, 21.04, 15.4], [3.13, 15.71, 16.18], [1.04, 18.03, 16.96], [3.13, 12.66, 17.12], [1.04, 21.08, 17.9], [3.13, 15.66, 18.68], [3.13, 20.31, 18.89], [1.04, 14.31, 19.21], [3.13, 17.95, 19.62], [1.04, 11.95, 19.94], [1.04, 16.59, 20.16], [3.13, 11.17, 20.93], [1.04, 19.6, 21.71], [3.13, 14.22, 21.88], [1.04, 16.55, 22.66], [3.13, 11.22, 23.43], [3.13, 17.32, 23.65], [1.04, 12.57, 23.97], [3.13, 19.68, 24.38], [1.05, 14.96, 24.78], [1.05, 21.01, 24.7], [3.14, 15.69, 25.88], [1.09, 18.06, 26.58], [3.12, 12.46, 26.43], [1.05, 21.48, 28.02], [3.07, 15.32, 28.44], [0.9, 19.79, 29.71], [1.03, 13.56, 28.5], [3.25, 17.9, 29.12], [1.01, 11.22, 29.56], [0.98, 15.49, 29.8], [3.09, 8.87, 41.05], [1.0, 11.02, 41.06], [1.0, 8.87, 41.34], [1.0, 8.87, 39.17], [3.09, 11.03, 39.19], [3.09, 8.87, 37.12], [1.0, 11.02, 37.12], [1.0, 8.88, 37.13], [1.01, 8.85, 35.04], [3.09, 11.01, 35.06], [3.09, 8.88, 33.02], [1.01, 11.04, 33.0], [1.0, 8.87, 32.95], [1.0, 8.9, 30.9], [3.09, 11.07, 31.05], [3.09, 4.57, 41.05], [1.0, 6.72, 41.06], [1.0, 4.57, 41.34], [1.0, 4.57, 39.17], [3.09, 6.73, 39.19], [3.09, 4.57, 37.12], [1.0, 6.72, 37.12], [1.0, 4.57, 37.13], [1.01, 4.62, 35.09], [3.09, 6.72, 35.04], [3.1, 4.48, 33.05], [1.01, 6.7, 32.95], [1.01, 4.52, 33.05], [1.02, 4.2, 31.08], [3.1, 6.63, 31.2], [3.09, 0.27, 41.05], [1.0, 2.42, 41.06], [1.0, 0.27, 41.34], [1.0, 0.27, 39.17], [3.09, 2.42, 39.19], [3.09, 0.27, 37.12], [1.0, 2.42, 37.12], [1.0, 0.27, 37.13], [1.0, 0.23, 35.1], [3.09, 2.42, 35.13], [3.08, 0.29, 33.13], [1.01, 2.38, 33.15], [1.0, 0.26, 33.05], [1.03, 0.45, 31.04], [3.11, 2.3, 31.11], [3.09, 17.47, 41.05], [1.0, 19.62, 41.06], [1.0, 17.47, 41.34], [1.0, 17.47, 39.17], [3.09, 19.63, 39.19], [3.09, 17.47, 37.12], [1.0, 19.63, 37.12], [1.0, 17.48, 37.13], [1.0, 17.49, 35.09], [3.09, 19.63, 35.09], [3.09, 17.52, 33.12], [1.0, 19.64, 33.02], [1.0, 17.51, 33.04], [1.05, 17.59, 31.01], [3.05, 19.71, 31.19], [3.09, 13.17, 41.05], [1.0, 15.32, 41.06], [1.0, 13.17, 41.34], [1.0, 13.17, 39.17], [3.09, 15.33, 39.19], [3.09, 13.17, 37.12], [1.0, 15.33, 37.12], [1.0, 13.18, 37.13], [1.0, 13.17, 35.09], [3.09, 15.33, 35.08], [3.09, 13.19, 33.04], [1.01, 15.36, 33.04], [1.0, 13.19, 33.05], [1.0, 13.27, 31.06], [3.08, 15.38, 31.18]], "relaxed_positions_A": [[3.13, 4.97, 6.66], [1.04, 7.09, 7.49], [3.13, 2.05, 7.77], [1.04, 10.36, 8.23], [3.12, 4.95, 9.09], [3.13, 9.57, 9.29], [1.04, 3.57, 9.79], [3.13, 7.22, 10.11], [1.04, 1.12, 10.38], [1.04, 5.89, 10.69], [3.13, 0.39, 11.39], [1.04, 8.85, 12.2], [3.13, 3.47, 12.36], [1.04, 5.8, 13.15], [3.13, 0.47, 13.92], [3.13, 6.57, 14.14], [1.04, 1.82, 14.46], [3.13, 8.93, 14.87], [1.04, 4.18, 15.18], [1.04, 10.29, 15.4], [3.13, 4.96, 16.18], [1.04, 7.28, 16.96], [3.13, 1.91, 17.12], [1.04, 10.33, 17.9], [3.13, 4.91, 18.68], [3.13, 9.55, 18.89], [1.04, 3.55, 19.21], [3.13, 7.2, 19.62], [1.04, 1.2, 19.94], [1.04, 5.84, 20.16], [3.13, 0.42, 20.93], [1.04, 8.85, 21.71], [3.13, 3.47, 21.88], [1.04, 5.8, 22.66], [3.13, 0.47, 23.43], [3.13, 6.57, 23.65], [1.04, 1.82, 23.97], [3.13, 8.93, 24.38], [1.04, 4.13, 24.64], [1.04, 10.22, 24.81], [3.13, 4.93, 25.48], [1.04, 7.12, 26.37], [3.13, 2.21, 26.9], [1.01, 10.15, 27.34], [3.11, 4.34, 29.77], [3.08, 9.98, 28.86], [1.02, 4.41, 28.48], [3.12, 7.59, 28.86], [3.11, 0.23, 29.62], [1.01, 6.54, 29.85], [3.13, 15.72, 6.66], [1.04, 17.84, 7.49], [3.13, 12.8, 7.77], [1.04, 21.11, 8.23], [3.12, 15.71, 9.09], [3.13, 20.32, 9.29], [1.04, 14.32, 9.79], [3.13, 17.97, 10.11], [1.04, 11.87, 10.38], [1.04, 16.64, 10.69], [3.13, 11.15, 11.39], [1.04, 19.6, 12.2], [3.13, 14.22, 12.36], [1.04, 16.55, 13.15], [3.13, 11.22, 13.92], [3.13, 17.32, 14.14], [1.04, 12.57, 14.46], [3.13, 19.68, 14.87], [1.04, 14.93, 15.18], [1.04, 21.04, 15.4], [3.13, 15.71, 16.18], [1.04, 18.03, 16.96], [3.13, 12.66, 17.12], [1.04, 21.08, 17.9], [3.13, 15.66, 18.68], [3.13, 20.31, 18.89], [1.04, 14.31, 19.21], [3.13, 17.95, 19.62], [1.04, 11.95, 19.94], [1.04, 16.59, 20.16], [3.13, 11.17, 20.93], [1.04, 19.6, 21.71], [3.13, 14.22, 21.88], [1.04, 16.55, 22.66], [3.13, 11.22, 23.43], [3.13, 17.32, 23.65], [1.04, 12.57, 23.97], [3.13, 19.68, 24.38], [1.07, 14.99, 24.79], [1.04, 21.02, 24.62], [3.16, 15.69, 25.87], [1.14, 18.09, 26.61], [3.1, 12.44, 26.47], [1.04, 21.53, 28.14], [3.11, 15.33, 28.52], [0.91, 19.79, 29.77], [0.98, 13.59, 28.49], [3.32, 18.0, 29.09], [0.99, 11.23, 29.53], [1.02, 15.47, 29.86], [3.09, 8.87, 41.16], [1.0, 11.01, 41.17], [1.0, 8.86, 41.45], [1.0, 8.87, 39.28], [3.09, 11.02, 39.3], [3.08, 8.86, 37.23], [1.0, 11.02, 37.23], [1.0, 8.87, 37.24], [1.0, 8.83, 35.14], [3.08, 11.01, 35.18], [3.09, 8.89, 33.08], [0.99, 11.02, 33.13], [1.0, 8.87, 33.04], [0.98, 8.98, 30.97], [3.08, 11.06, 31.12], [3.09, 4.57, 41.16], [1.0, 6.71, 41.17], [1.0, 4.56, 41.45], [1.0, 4.56, 39.28], [3.09, 6.72, 39.3], [3.08, 4.56, 37.23], [1.0, 6.72, 37.23], [1.0, 4.57, 37.24], [1.0, 4.61, 35.18], [3.09, 6.72, 35.15], [3.1, 4.52, 33.11], [1.0, 6.71, 33.02], [1.01, 4.55, 33.13], [1.02, 4.24, 31.13], [3.09, 6.65, 31.24], [3.09, 0.26, 41.16], [1.0, 2.41, 41.17], [1.0, 0.26, 41.45], [1.0, 0.26, 39.28], [3.09, 2.42, 39.3], [3.08, 0.26, 37.23], [1.0, 2.42, 37.23], [1.0, 0.27, 37.24], [1.0, 0.23, 35.19], [3.09, 2.42, 35.22], [3.09, 0.27, 33.22], [1.01, 2.39, 33.22], [1.0, 0.25, 33.12], [1.03, 0.45, 31.08], [3.1, 2.32, 31.25], [3.09, 17.47, 41.16], [1.0, 19.61, 41.17], [1.0, 17.47, 41.45], [1.0, 17.47, 39.28], [3.09, 19.62, 39.3], [3.08, 17.46, 37.23], [1.0, 19.62, 37.23], [1.0, 17.47, 37.24], [0.99, 17.48, 35.18], [3.08, 19.61, 35.2], [3.08, 17.51, 33.13], [1.0, 19.62, 33.1], [0.99, 17.46, 33.11], [1.05, 17.6, 31.03], [3.06, 19.71, 31.25], [3.09, 13.17, 41.16], [1.0, 15.31, 41.17], [1.0, 13.17, 41.45], [1.0, 13.17, 39.28], [3.09, 15.32, 39.3], [3.08, 13.16, 37.23], [1.0, 15.32, 37.23], [1.0, 13.17, 37.24], [0.99, 13.17, 35.18], [3.08, 15.32, 35.18], [3.08, 13.18, 33.1], [0.99, 15.33, 33.09], [0.99, 13.17, 33.13], [0.98, 13.21, 31.09], [3.08, 15.35, 31.23]], "largest_force_eV_per_A": 0.062}, "notes_on_the_results": {"warnings": ["The joined cell has rearranged, moving an atom of Cu in BaCu₂Se₂ by 2.4 Å, and another search could end elsewhere."]}, "run_times": ["structure search with the learned potential PET-MAD and D3 (175 atoms): 359 s on 16 vCPUs (Intel Xeon).", "r²SCAN+rVV10 potentials and edges of a bulk crystal in our DFT code (20 atoms): 10 s on 16 vCPUs (AMD EPYC).", "HSE06 band edges of a bulk crystal in our DFT code (20 atoms): 23 s on 60 vCPUs (AMD EPYC).", "r²SCAN+rVV10 relaxation of a slab in our DFT code, 8 runs (75 to 175 atoms): 110 to 3,813 s each on 16 vCPUs (AMD EPYC).", "r²SCAN+rVV10 single point of a slab in our DFT code, 3 runs (175 atoms): 369 to 552 s each on 60 vCPUs (Intel Xeon).", "r²SCAN+rVV10 single point of a slab in our DFT code, 4 runs (75 to 100 atoms): 61 to 243 s each on 16 vCPUs (AMD EPYC)."]}